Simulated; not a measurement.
{"reaction": "NiCl2 + AlH3 → NiHCl + AlH2Cl", "what": "Exchange of ligands in the gas: Cl on Ni changes places with H on the Al of AlH3.", "about": "One reaction of two uncharged molecules in the gas. The first is a precursor for atomic layer or chemical vapour deposition, a fragment of one or the product of its earlier exchanges, and the other a co-reactant, etchant, by-product or radical that it may meet. Such reactions run where doses overlap, and are only analogues of those on a surface. The reaction was listed by rule, so the same pair may react faster in another way, and its molecules may never have been made. Each is taken as a monomer, though some, such as BH3 and many of Al's, dimerise. Formulas show which atoms are joined, and no multiple bonds.", "method": {"program": "PySCF 2.15.1, in Gaussian basis sets with density fitting. Elements beyond Kr have scalar-relativistic core potentials, and lighter ones no relativity.", "search": "The learned potential OrbMol-v2 searched each molecule's shapes, conformers and spins. It sought the path from random guesses with the bonds half made, and by drawing the free molecules together, and followed each saddle down on both sides. Isomers of one complex are taken to interconvert freely.", "structures": "The lowest few forms of each molecule and the lowest path's saddles were relaxed in ωB97X-D3(BJ), in def2-TZVP with def2-SVP on C and H. So were that path's intermediates, and the reactants' complex and the deepest one where the potential binds them by over 34 kJ/mol, in one whole spin. That functional also gave the harmonic vibrations (by finite differences), the dipoles, the Mayer bond orders and the Hirshfeld charges, whose free atoms are spherical, spin-restricted Hartree–Fock ones.", "energies": "Single points on those structures in def2-TZVPD, with no counterpoise correction. ωB97M-V is the main method, and each molecule has the spin that is lowest in it. Open shells are unrestricted, and so is a singlet saddle, pair's complex or molecule with a partly filled d shell, where ωB97X-D3(BJ) finds that lower. Those states were tested for stability only in that functional, from which the others start. The d⁰ molecules of Cr, Ru and Os were tested too, unless a doubt says otherwise, but are taken as open shells only where all four functionals prefer that by 8 kJ/mol or more, since exact exchange favours it. Other singlet molecules are restricted and untested. r²SCAN has no exact exchange, and usually puts barriers too low. Spin–orbit coupling is left out, but for the levels of free O, OH and halogen atoms, which are from separate first-order PBE0 runs in our DFT code.", "CCSD(T)": "On restricted Hartree–Fock orbitals with a frozen core, in def2-TZVPP, plus MP2's change on going to def2-QZVPP. It isn't extrapolated to a complete basis. Transition metals' outer s and p shells, and the d shells of Ga to Br and In to I, are correlated in these valence bases with no counterpoise correction, which overbinds their saddles and complexes (by up to 26 kJ/mol, or 39%, in a few tests in MP2).", "thermal_terms": "Ideal gases at 1 bar, of rigid rotors with unscaled harmonic vibrations, each in one conformer. The entropy of modes under about 100 cm⁻¹ is damped by Grimme's formula. All the methods share these terms.", "rates": "Transition-state theory from the free reactants over each saddle, with Eckart's tunnelling. That is in series with their meeting, as hard spheres 5 Å across, and with the products' parting, by detailed balance with such a meeting (or for a single product, with its falling apart at kT/h). They're forward rates, in the limit of high pressure, with any complex in a steady state. An error of 10 kJ/mol changes one eightfold at 300 °C. The shared entropies' error can be tenfold too, and isn't in the spread."}, "known_errors": ["Against measurements on small molecules, ωB97M-V missed three of our five marks. Its reaction enthalpies are off by 7 kJ/mol on average (8%) in 27 cases with no transition metal, which passed, and by 20 (24%) in 14 with one, which missed. Its 16 rates of abstraction are off threefold on average, which passed. Its 12 other rates are off twentyfold, and their changes between like cases by 106%, which missed. The worst are its only two of transition metals: Ti(NMe2)4 with NH3 is ten million times too slow, for no known reason, and Fe(CO)4 with H2, which changes spin, 20,000 times too fast. Its 20 activation energies are off by 7 kJ/mol (42%), which missed. In that order CCSD(T), which lacks that Ti case, is off by 6%, 16%, elevenfold, eightfold and 21%. Four more cases have no calculated rate. Nearly all the rates are of silanes and germanes, and none is of Mo, W, Ru, Rh or Ir, nor of an exchange between centres, a silylation, an addition to an oxo or a transfer of O.", "In 47 random cases with a rate, most of them small, a separate search from other random starts gave one over ten times higher in 1 (2%), by 300,000 times, and over ten times lower in 2.", "DFT refines only the potential's lowest saddle for a stage, unless that fails. "], "molecules": {"NiCl2": {"spin": "triplet", "reacting_bonds": ["Ni–Cl 2.07 Å, order 1.15"], "charges_e": ["Ni +0.41"], "dipole_D": 0.01, "symmetry_number": 2}, "AlH3": {"spin": "singlet", "reacting_bonds": ["Al–H 1.59 Å, order 0.95"], "charges_e": ["Al +0.49"], "dipole_D": 0.0, "symmetry_number": 6}, "NiHCl": {"spin": "triplet", "other_spins_over_it_kJ_mol": {"singlet, as one determinant that mixes spins (⟨S²⟩ is 0.75 in ωB97M-V), so the pure spin's gap can be twice this": {"ωB97M-V": 43.7, "PW6B95-D3(BJ)": 40.1, "PBE0-D3(BJ)": 46.0, "r²SCAN-D4": 38.9}}, "reacting_bonds": ["Ni–H 1.52 Å, order 0.96"], "charges_e": ["Ni +0.42"], "dipole_D": 2.62, "symmetry_number": 1}, "AlH2Cl": {"spin": "singlet", "reacting_bonds": ["Al–Cl 2.10 Å, order 1.18"], "charges_e": ["Al +0.52"], "dipole_D": 1.3, "symmetry_number": 2}}, "reaction_enthalpy_at_298_K_kJ_mol": {"ωB97M-V": -21.5, "PW6B95-D3(BJ)": -14.8, "PBE0-D3(BJ)": -17.5, "r²SCAN-D4": -8.3, "CCSD(T)": -15.8, "range": "13.2 kJ/mol, 85% of their mean size", "signs": "agree"}, "of_which_zero_point_kJ_mol": -0.6, "reaction_entropy_at_298_K_J_mol_K": 29.7, "ωB97M-V_reaction_free_energy_at_1_bar_kJ_mol": {"100 °C": -33.0, "200 °C": -36.7, "300 °C": -40.4, "400 °C": -44.2}, "paths": [{"whole_spin": "triplet", "tries": 64, "path": "The lowest found. A lower one may exist.", "stages": [{"no_barrier": "On the potential the free reactants can fall together into an intermediate with both the old and the new bonds with no barrier. ωB97X-D3(BJ) single points at 23 places on that approach, from +0 to -208 kJ/mol over those molecules in their lowest spins, show none over 4 kJ/mol, though one between two of them wouldn't show, and that functional and basis tend to bind more than ωB97M-V does."}, {"no_barrier": "On the potential the free products can fall together into an intermediate with both the old and the new bonds with no barrier. ωB97X-D3(BJ) single points at 23 places on that approach, from +2 to -191 kJ/mol over those molecules in their lowest spins, show none over 4 kJ/mol, though one between two of them wouldn't show, and that functional and basis tend to bind more than ωB97M-V does."}], "lowest_complexes_found": [{"what": "the products' complex", "enthalpy_over_the_free_reactants_at_298_K_kJ_mol": {"ωB97M-V": -182.3, "PW6B95-D3(BJ)": -187.6, "PBE0-D3(BJ)": -186.3, "r²SCAN-D4": -191.3, "range": "9.0 kJ/mol, 5% of their mean size", "signs": "agree"}, "entropy_at_298_K_J_mol_K": -132.0, "parting": ["Ni–Cl 2.49 Å, order 0.34", "Al–H 3.73 Å, order 0.00"], "forming": ["Ni–H 1.51 Å, order 1.00", "Al–Cl 2.19 Å, order 0.88"], "other_bonds_between_the_two": ["Ni–Al 2.45 Å, order 0.24", "Ni–H 1.75 Å, order 0.38", "Cl–Al 2.21 Å, order 0.81"], "charge_on_the_first_reactants_atoms_e": -0.04, "spin_on_them": 1.79}, {"what": "an intermediate with both the old and the new bonds", "enthalpy_over_the_free_reactants_at_298_K_kJ_mol": {"ωB97M-V": -174.3, "PW6B95-D3(BJ)": -181.5, "PBE0-D3(BJ)": -182.3, "r²SCAN-D4": -192.5, "range": "18.2 kJ/mol, 10% of their mean size", "signs": "agree"}, "entropy_at_298_K_J_mol_K": -131.0, "parting": ["Ni–Cl 2.50 Å, order 0.35", "Al–H 1.72 Å, order 0.57"], "forming": ["Ni–H 1.72 Å, order 0.41", "Al–Cl 2.18 Å, order 0.88"], "other_bonds_between_the_two": ["Ni–Al 2.31 Å, order 0.50", "Ni–H 1.72 Å, order 0.41"], "charge_on_the_first_reactants_atoms_e": -0.14, "spin_on_them": 1.8}]}], "rates": {"no_saddle": "The methods enter only by the reaction's free energy, so their agreement says nothing of the rate's error.", "°C": [100, 200, 300, 400], "log10_rate_constant_cm3_per_molecule_and_s": {"ωB97M-V": [-9.3, -9.3, -9.3, -9.2], "PW6B95-D3(BJ)": [-9.3, -9.3, -9.3, -9.2], "PBE0-D3(BJ)": [-9.3, -9.3, -9.3, -9.2], "r²SCAN-D4": [-9.4, -9.3, -9.3, -9.2], "CCSD(T)": [-9.3, -9.3, -9.3, -9.2], "range": [0.1, 0.0, 0.0, 0.0]}, "ωB97M-V_log10_chance_per_collision": [0.0, 0.0, 0.0, 0.0], "ωB97M-V_limited_at_300_°C_by": "the reactants' meeting, so this is only a ceiling, and the need to line up can make the real rate far lower"}, "doubts": ["Some of these results are doubtful; see the notes after them."], "notes_on_the_results": {"doubts": ["CCSD(T) is unsure for NiHCl, whose T1 diagnostic is 0.046.", "At 100 °C and 1 bar a complex's free energy in ωB97M-V is 100 kJ/mol under both the free reactants' and the products'. So once collisions have cooled it the pair can be held there, and the products may come far more slowly than this rate, which counts only free reactants."]}, "run_times": ["search over shapes, conformers and spins, with the learned potential OrbMol-v2, 4 runs (3 to 4 atoms): 10 to 14 s each on 4 vCPUs (AMD EPYC, Intel Xeon).", "ωB97X-D3(BJ) relaxations and vibrations, and single points in four functionals, in PySCF, 2 runs (3 atoms): 128 to 596 s each on 16 vCPUs (AMD EPYC).", "ωB97X-D3(BJ) relaxations and vibrations, and single points in four functionals, in PySCF, 2 runs (4 atoms): 15 to 25 s each on 4 vCPUs (AMD EPYC).", "search for a reaction's path, with the learned potential OrbMol-v2 (7 atoms): 88 s on 16 vCPUs (AMD EPYC).", "ωB97X-D3(BJ) single points along a path, in PySCF, 2 runs (7 atoms): 1,096 to 1,611 s each on 8 vCPUs (AMD EPYC, Intel Xeon).", "ωB97X-D3(BJ) relaxation of a complex, its vibrations, and single points in four functionals, in PySCF, 2 runs (7 atoms): 424 to 538 s each on 8 vCPUs (AMD EPYC, Intel Xeon).", "CCSD(T) in a triple-zeta basis, and MP2 in that and a quadruple-zeta one, in PySCF (3 atoms): 410 s on 8 vCPUs (AMD EPYC).", "CCSD(T) in a triple-zeta basis, and MP2 in that and a quadruple-zeta one, in PySCF, 3 runs (3 to 4 atoms): 7 to 214 s each on 4 vCPUs (AMD EPYC, Intel Xeon)."]}